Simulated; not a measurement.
{"material": "Fm-3m TaN(100) on F-43m AlSb(100)", "family": "metals on semiconductors and insulators", "design": {"substrate": "AlSb", "film": "TaN Fm-3m", "fit": 1}, "method": "One abrupt interface between two stoichiometric slabs in vacuum, at 0 K, with the film strained to the substrate. Indices are on the axes of each space group's standard setting. Each crystal was relaxed beforehand in r²SCAN+rVV10 in VASP. The learned potential PET-MAD ranked its faces and endings, and with D3 chose the arrangement, and but for magnetic metals and some other magnets set the film's thinning and inner displacements and each slab's far face, which DFT holds as they are. r²SCAN+rVV10 in our DFT code (PAW, 480 eV, dipole correction) relaxed up to 6 Å on each side of the interface, and the same atoms of each slab alone, for up to three pairs of endings. The values are those of the pair with the highest work of separation less the cost of its two cuts, which is the potential's less what the bare slabs gain in DFT. Band edges are those of the unstrained bulk crystals in HSE06, plus any spin–orbit shift from r²SCAN in VASP, lined up by the atoms' potentials in each slab's middle, and followed to the interface along any field there.", "check_against_measurements": {"summary": "The barriers were compared with published measurements on 249 pairs, whatever face was measured and with a pair's two barriers related by its measured gap, and were 0.45 eV off for electrons and 0.53 for holes (root mean square), with the largest misses on wide gaps. Their differences between two substrates under one metal beat predicting none, though for electrons only narrowly without the gaps of over 5 eV, but those between two metals on one substrate didn't: they were 0.44 eV off against 0.38, though 70% of those measured at 0.2 eV or more had the right sign. The works were compared with those of 62 pairs, mostly from liquid drops on ceramics or glass and then raised by 28% (the median by which the solid metals' calculated surface energies exceed their liquids' measured surface tensions), and were 0.76 J/m² too high on average, most of all on nitrides, SiC and diamond, and their differences were worse than predicting none (1.04 against 0.54 J/m²). The dipole is unchecked. Where two metals' barriers were calculated to differ by 0.65 eV or more, the measured difference was typically a third of that, so a ranking of metals is the calculation's, and may not hold in real contacts. The 25 electron barriers that were calculated at 0.6 eV or less, with 1.5 eV or more for holes, were 0.5 eV too low on average. About a fifth of the library was added after this comparison: most of its magnets, ordered alloys and semimetals, every crystal of over 24 atoms, and those with Pr, Nd or a noble gas. Eleven electron barriers with those metals, seven of them Cr's, were then 0.77 eV off, or 0.43 without Cr on BN, which was 2.2 eV too low. Three more were stopped unfinished.", "properties": {"electron barrier": {"bar": "missed, with an error in a change of substrate of 0.63 eV, against a bar of 0.40 and 1.31 for predicting no change", "least_change_taken_as_resolved": "0.65 eV"}, "hole barrier": {"bar": "missed, with an error in a change of substrate of 0.80 eV, against a bar of 0.40 and 1.71 for predicting no change", "least_change_taken_as_resolved": "0.8 eV"}}, "failed": {"a barrier's change between two metals on one substrate": "an error of 0.44 eV, against a bar of 0.40 and 0.38 for predicting no change", "work of separation": "an error in a change of 1.04 J/m², against a bar of 0.45 and 0.54 for predicting no change"}}, "known_limit": "Against measurements of liquid metals on crystals with a gap, this method's works of separation did worse than predicting no change. They are those of ideal, clean faces, and can be many times the measured ones, above all on diamond, SiC and nitrides. Our DFT code often warns that a k-mesh, which is shifted off Γ, lacks the crystal's symmetry. For 107 bulk crystals with that warning, the HSE06 gaps were within 0.1 eV of VASP's. Its effect on the slabs is untested.", "warnings": ["Nothing tests how far the two crystals would react in time, or whether this interface could be grown. Other faces, endings or oxygen contents can give very different values."], "caution": "Some of these results are doubtful; see the notes after them.", "substrate": {"formula": "AlSb", "space_group": "F-43m", "lattice_lengths_A": [6.165, 6.165, 6.165], "face": "(100)", "cells_in_the_ending": 2, "outer_planes_before_relaxing": "Al, Sb₂ at 1.5 Å", "on_the_relaxed_bare_face": "each element's outermost atom lies at a depth of 0.0 Å for Sb and 0.4 Å for Al", "hse06_gap_eV": 1.55, "r2scan_rvv10_gap_without_spin_orbit_coupling_eV": 1.45, "spin_orbit_coupling_included": true, "bare_ionisation_energy_eV": 5.19, "bare_electron_affinity_eV": 3.64}, "film": {"formula": "TaN", "space_group": "Fm-3m", "lattice_lengths_A": [4.389, 4.389, 4.389], "face": "(100)", "cells_in_the_ending": 1, "outer_planes_before_relaxing": "TaN, TaN at 2.2 Å", "on_the_relaxed_bare_face": "each element's outermost atom lies at a depth of 0.0 Å for N and 0.4 Å for Ta", "note": "The lattice lengths are the unstrained crystal's, and the bare levels the strained film's.", "bare_work_function_eV": 3.06}, "fit": "4 cells of TaN(100) on 2 of AlSb(100), with [01-1] along [001], in 38.0 Å² and 80 atoms; the film is strained by −0.7% and −0.7% in the plane and +0.6% along its normal", "values": {"electron_barrier_eV": 1.16, "hole_barrier_eV": 0.39, "work_of_separation_J_per_m2": 1.49, "shortest_distance_across_A": 2.01, "interface_dipole_eV": -1.74}, "standard_errors": {}, "definitions": {"electron_barrier_eV": "The substrate's conduction edge less the Fermi level.", "hole_barrier_eV": "The Fermi level less the substrate's valence edge.", "work_of_separation_J_per_m2": "The energy to part the interface into two relaxed slabs, with the film still strained.", "shortest_distance_across_A": "The shortest distance between an atom of the substrate and one of the film.", "interface_dipole_eV": "How far joining raises the film's levels against the substrate's, from where a common vacuum level puts them."}, "search": ["the learned potential PET-MAD, with D3's dispersion, relaxed 32 placings of 2 pairs of endings, and has a work of separation of 1.35 J/m² for this one", "AlSb(100) is made neutral by a partly filled outer plane, and ends, before relaxing and in 2 cells of its face, in Al, Sb₂ at 1.5 Å", "TaN ends, before relaxing and in one cell of its face, in TaN, TaN at 2.2 Å"], "other_endings": ["in the same DFT with AlSb ending in Sb, Al₂ at 1.5 Å, which ranks 0.55 J/m² behind: electron barrier 1.12 eV, hole barrier 0.43 eV, dipole −2.16 eV and work of separation 1.25 J/m², with a bare ionisation energy of 5.65 eV for AlSb and N–Sb nearest across (its joined cell's furthest atom, of Sb, moved 1.45 Å; less sure, for a field in a slab, states deep in a bare slab's gap and a rearranged joined cell)"], "bonding": "shortest distance across 2.01 Å (N–Al, the film's atom first); contacts within 1.17 times their covalent radii and 0.7 Å of both atoms' shortest: N–Al 2.6 per nm² at 2.01 Å, Ta–Sb 5.3 per nm² at 2.93 Å", "structure": {"cell_A": [[4.359, 4.359, 0.0], [-4.359, 4.359, 0.0], [0.0, 0.0, 50.4]], "symbols": "Al Sb Sb Al Al Sb Sb Al Al Sb Sb Al Al Sb Sb Al Al Sb Sb Al Al Sb Sb Al Al Sb Sb Al Al Sb Sb Al Ta N Ta N Ta N Ta N Ta N Ta N Ta N Ta N Ta N Ta N Ta N Ta N Ta N Ta N Ta N Ta N Ta N Ta N Ta N Ta N Ta N Ta N Ta N Ta N", "substrate_atoms": 32, "positions_from_the_learned_potential_A": [[0.01, 0.04, 8.0], [1.92, 4.37, 7.26], [-1.9, 4.37, 7.26], [-2.16, 6.55, 8.84], [-2.18, 2.19, 8.84], [0.01, 2.14, 10.44], [0.01, 6.58, 10.44], [-0.0, 0.0, 11.97], [-0.0, 4.36, 11.97], [2.18, 4.36, 13.52], [-2.18, 4.36, 13.52], [-2.18, 6.54, 15.06], [-2.18, 2.18, 15.06], [0.0, 2.18, 16.6], [0.0, 6.54, 16.6], [0.0, 0.0, 18.14], [-0.0, 4.36, 18.14], [2.18, 4.36, 19.68], [-2.18, 4.36, 19.68], [-2.18, 6.54, 21.22], [-2.18, 2.18, 21.22], [0.0, 2.18, 22.76], [0.0, 6.54, 22.76], [0.0, 0.0, 24.3], [-0.0, 4.36, 24.3], [2.16, 4.35, 25.83], [-2.16, 4.35, 25.84], [-2.17, 6.54, 27.38], [2.19, 6.52, 27.39], [0.02, 1.89, 28.91], [0.01, 6.82, 28.91], [-0.46, 4.36, 29.74], [-0.08, 4.36, 42.78], [-2.26, 4.36, 43.14], [-2.23, 4.38, 40.85], [-0.05, 4.38, 40.59], [-0.09, 4.36, 38.36], [-2.28, 4.36, 38.59], [-2.14, 4.36, 36.38], [0.04, 4.37, 36.08], [0.02, 4.37, 33.86], [-2.14, 4.36, 34.13], [-2.29, 4.36, 31.86], [0.0, 4.36, 31.67], [2.1, 6.54, 42.78], [-0.08, 6.54, 43.14], [-0.05, 6.56, 40.85], [2.13, 6.56, 40.59], [2.09, 6.54, 38.36], [-0.1, 6.54, 38.59], [-0.16, 6.55, 36.37], [2.0, 6.54, 36.1], [2.02, 6.54, 33.9], [-0.18, 6.54, 34.14], [-0.02, 6.63, 31.85], [2.16, 6.53, 31.69], [2.1, 2.18, 42.78], [-0.08, 2.18, 43.14], [-0.05, 2.2, 40.85], [2.13, 2.2, 40.59], [2.09, 2.18, 38.36], [-0.1, 2.18, 38.59], [-0.16, 2.2, 36.37], [2.0, 2.18, 36.1], [2.02, 2.18, 33.9], [-0.18, 2.19, 34.14], [-0.02, 2.09, 31.85], [2.16, 2.19, 31.69], [4.28, 4.36, 42.78], [2.1, 4.36, 43.14], [2.13, 4.38, 40.85], [4.31, 4.38, 40.59], [4.27, 4.36, 38.36], [2.08, 4.36, 38.59], [2.21, 4.36, 36.38], [-4.32, 4.37, 36.09], [-4.34, 4.36, 33.91], [2.21, 4.36, 34.14], [2.23, 4.35, 31.92], [4.33, 4.36, 31.67]], "relaxed_positions_A": [[0.01, 0.04, 8.0], [1.92, 4.37, 7.26], [-1.9, 4.37, 7.26], [-2.16, 6.55, 8.84], [-2.18, 2.19, 8.84], [0.01, 2.14, 10.44], [0.01, 6.58, 10.44], [0.0, 0.0, 11.97], [0.0, 4.36, 11.97], [2.18, 4.36, 13.52], [-2.18, 4.36, 13.52], [-2.18, 6.54, 15.06], [-2.18, 2.18, 15.06], [0.0, 2.18, 16.6], [0.0, 6.54, 16.6], [0.0, 0.0, 18.14], [0.0, 4.36, 18.14], [2.18, 4.36, 19.68], [-2.18, 4.36, 19.68], [-2.18, 6.54, 21.22], [-2.18, 2.18, 21.22], [0.0, 2.18, 22.76], [0.0, 6.54, 22.76], [0.0, 0.0, 24.3], [0.0, 4.36, 24.3], [2.17, 4.36, 25.83], [-2.17, 4.36, 25.85], [-2.16, 6.56, 27.39], [2.2, 6.52, 27.39], [0.03, 1.94, 28.9], [0.03, 6.78, 28.9], [-0.55, 4.36, 29.75], [-0.07, 4.36, 42.76], [-2.25, 4.36, 43.12], [-2.21, 4.38, 40.83], [-0.03, 4.38, 40.57], [-0.08, 4.35, 38.35], [-2.27, 4.35, 38.57], [-2.1, 4.35, 36.34], [0.08, 4.37, 36.11], [0.05, 4.36, 33.89], [-2.12, 4.36, 34.06], [-2.36, 4.36, 31.87], [-0.06, 4.36, 31.7], [2.11, 6.54, 42.76], [-0.07, 6.54, 43.12], [-0.03, 6.56, 40.83], [2.14, 6.56, 40.57], [2.1, 6.53, 38.35], [-0.09, 6.53, 38.57], [-0.17, 6.55, 36.34], [2.02, 6.53, 36.13], [2.02, 6.53, 33.9], [-0.16, 6.53, 34.1], [-0.04, 6.66, 31.83], [2.15, 6.54, 31.69], [2.11, 2.18, 42.76], [-0.07, 2.18, 43.12], [-0.03, 2.2, 40.83], [2.14, 2.2, 40.57], [2.1, 2.18, 38.35], [-0.09, 2.17, 38.57], [-0.17, 2.2, 36.34], [2.02, 2.17, 36.13], [2.02, 2.19, 33.9], [-0.16, 2.19, 34.1], [-0.03, 2.07, 31.83], [2.15, 2.18, 31.69], [4.29, 4.36, 42.76], [2.11, 4.36, 43.12], [2.15, 4.38, 40.83], [4.32, 4.38, 40.57], [4.28, 4.35, 38.35], [2.09, 4.35, 38.57], [2.26, 4.35, 36.37], [-4.28, 4.37, 36.12], [-4.34, 4.36, 33.9], [2.23, 4.36, 34.11], [2.16, 4.36, 31.96], [4.25, 4.36, 31.62]], "largest_force_eV_per_A": 0.07}, "notes_on_the_results": {"warnings": ["Alone, the slab of AlSb has states deep in its gap, as a face that isn't fully reconstructed does. Its bare levels, the dipole and the work may therefore be far from a real surface's, and so may the line-up where the crystals hardly bond.", "Alone, the slab of AlSb has rearranged, moving an atom of Al by 1.8 Å. Its bare levels are that slab's, and the work is measured against it."]}, "run_times": ["structure search with the learned potential PET-MAD and D3 (80 atoms): 237 s on 16 vCPUs (AMD EPYC).", "r²SCAN+rVV10 potentials and edges of a bulk crystal in our DFT code (2 atoms): 8 s on 16 vCPUs (AMD EPYC).", "HSE06 band edges of a bulk crystal in our DFT code (2 atoms): 15 s on 16 vCPUs (AMD EPYC).", "r²SCAN+rVV10 relaxation of a slab in our DFT code, 5 runs (32 to 80 atoms): 47 to 855 s each on 16 vCPUs (AMD EPYC, Intel Xeon).", "r²SCAN+rVV10 single point of a slab in our DFT code, 5 runs (32 to 80 atoms): 37 to 237 s each on 16 vCPUs (AMD EPYC, Intel Xeon)."]}